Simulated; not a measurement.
{"material": "I4/mmm Na₃PaF₈(110) on Cc Cu₂SnS₃(010)", "family": "junctions of semiconductors and insulators", "design": {"substrate": "Cu2SnS3", "film": "Na3PaF8", "fit": 1}, "method": "One abrupt interface between two stoichiometric slabs in vacuum, at 0 K, with the film strained to the substrate. Indices are on the axes of each space group's standard setting. Each crystal was relaxed beforehand in r²SCAN+rVV10 in VASP. The learned potential PET-MAD ranked its faces and endings, and with D3 chose the arrangement, and but for magnetic metals and some other magnets set the film's thinning and inner displacements and each slab's far face, which DFT holds as they are. r²SCAN+rVV10 in our DFT code (PAW, 480 eV, dipole correction) relaxed up to 6 Å on each side of the interface, and the same atoms of each slab alone, for up to three pairs of endings. The values are those of the pair with the highest work of separation less the cost of its two cuts, which is the potential's less what the bare slabs gain in DFT. Band edges are those of the unstrained bulk crystals in HSE06, plus any spin–orbit shift from r²SCAN in VASP, lined up by the atoms' potentials in each slab's middle, and followed to the interface along any field there.", "check_against_measurements": {"summary": "The valence offsets were compared with published measurements on 103 pairs, whatever face was measured, and the conduction offsets on 40, many of them derived from measured gaps. They were 0.91 and 0.93 eV off (root mean square). Half of the valence offsets were within 0.38 eV, but 19 missed by over 1 eV, and the worst by 3.9 eV. Sorted afterwards, those with a face that is said to be made neutral by a partly filled plane, or with a warning of a field, did no better than predicting no change, and those with a gap of over 6 eV were about 1.2 eV off. The work and the dipole are unchecked. About a fifth of the library was added after this comparison: most of its magnets, ordered alloys and semimetals, every crystal of over 24 atoms, and those with Pr, Nd or a noble gas.", "properties": {"valence offset": {"bar": "missed, with a mean error in a change of 0.92 eV, against a bar of 0.35 and 1.76 for predicting no change", "least_change_taken_as_resolved": "0.95 eV"}, "conduction offset": {"bar": "missed, with a mean error in a change of 0.70 eV, against a bar of 0.35 and 1.42 for predicting no change", "least_change_taken_as_resolved": "0.95 eV"}}}, "known_limit": "Our DFT code often warns that a k-mesh, which is shifted off Γ, lacks the crystal's symmetry. For 107 bulk crystals with that warning, the HSE06 gaps were within 0.1 eV of VASP's. Its effect on the slabs is untested.", "warnings": ["Nothing tests how far the two crystals would react in time, or whether this interface could be grown. Other faces, endings or oxygen contents can give very different values."], "caution": "Some of these results are doubtful; see the notes after them.", "substrate": {"formula": "Cu2SnS3", "space_group": "Cc", "lattice_lengths_A": [6.613, 11.466, 6.634], "face": "(010)", "cells_in_the_ending": 1, "outer_planes_before_relaxing": "CuS, CuSnS₂ at 2.0 Å (the cut goes through a plane of Cu₂S₂, and leaves it partly filled, with CuS)", "on_the_relaxed_bare_face": "each element's outermost atom lies at a depth of 0.0 Å for S, 1.0 Å for Cu and 2.1 Å for Sn", "hse06_gap_eV": 0.6, "r2scan_rvv10_gap_without_spin_orbit_coupling_eV": 0.04, "spin_orbit_coupling_included": true, "bare_ionisation_energy_eV": 5.8, "bare_electron_affinity_eV": 5.2}, "film": {"formula": "Na3PaF8", "space_group": "I4/mmm", "lattice_lengths_A": [5.366, 5.366, 10.707], "face": "(110)", "cells_in_the_ending": 1, "outer_planes_before_relaxing": "NaF₂, NaPaF₄ at 1.9 Å (the cut goes through a plane of Na₂F₄, and leaves it partly filled, with NaF₂)", "on_the_relaxed_bare_face": "each element's outermost atom lies at a depth of 0.0 Å for F, 0.1 Å for Na and 1.7 Å for Pa", "note": "The lattice lengths are the unstrained crystal's, and the bare levels the strained film's.", "hse06_gap_eV": 6.31, "r2scan_rvv10_gap_without_spin_orbit_coupling_eV": 4.95, "spin_orbit_coupling_included": true, "bare_ionisation_energy_eV": 9.34, "bare_electron_affinity_eV": 3.03}, "fit": "1 cell of Na₃PaF₈(110) on 1 of Cu₂SnS₃(010), with [1-1-1] along [100], in 41.3 Å² and 108 atoms; the film is strained by +1.1% and +0.6% in the plane and −1.4% along its normal", "values": {"valence_offset_eV": -4.45, "conduction_offset_eV": 1.25, "work_of_separation_J_per_m2": 0.49, "shortest_distance_across_A": 2.03, "interface_dipole_eV": -0.91, "alignment": "straddling (type I), with the lower conduction edge in Cu₂SnS₃ and the higher valence edge in Cu₂SnS₃"}, "standard_errors": {}, "definitions": {"valence_offset_eV": "The film's valence edge less the substrate's.", "conduction_offset_eV": "The film's conduction edge less the substrate's.", "work_of_separation_J_per_m2": "The energy to part the interface into two relaxed slabs, with the film still strained.", "shortest_distance_across_A": "The shortest distance between an atom of the substrate and one of the film.", "interface_dipole_eV": "How far joining raises the film's levels against the substrate's, from where a common vacuum level puts them."}, "search": ["the learned potential PET-MAD, with D3's dispersion, relaxed 32 placings of 2 pairs of endings, and has a work of separation of 0.57 J/m² for this one", "Cu₂SnS₃ ends, before relaxing and in one cell of its face, in CuS, CuSnS₂ at 2.0 Å (the cut goes through a plane of Cu₂S₂, and leaves it partly filled, with CuS)", "Na₃PaF₈ ends, before relaxing and in one cell of its face, in NaF₂, NaPaF₄ at 1.9 Å (the cut goes through a plane of Na₂F₄, and leaves it partly filled, with NaF₂)"], "other_endings": ["in the same DFT with Cu₂SnS₃ ending in CuSnS₂, Cu₂S₂ at 1.9 Å, which ranks 0.03 J/m² behind: valence offset −5.35 eV, conduction offset +0.36 eV, dipole −1.62 eV and work of separation 0.45 J/m², with a bare ionisation energy of 5.62 eV for Cu₂SnS₃ and F–Sn nearest across (its joined cell's furthest atom, of Cu, moved 0.72 Å; less sure, for a field in a slab)"], "bonding": "shortest distance across 2.03 Å (F–Cu, the film's atom first); contacts within 1.17 times their covalent radii and 0.7 Å of both atoms' shortest: F–Cu 2.4 per nm² at 2.03 Å, Na–S 7.3 per nm² at 2.80–2.93 Å", "structure": {"cell_A": [[6.613, 0.0, 0.0], [2.225, 6.25, 0.0], [0.0, 0.0, 56.0]], "symbols": "S Cu Sn S S Cu Cu S S Sn S Cu Cu S Sn S S Cu Cu S S Sn S Cu Cu S Sn S S Cu Cu S S Sn S Cu Cu S Sn S S Cu Cu S S Sn Cu S Na F F Na Pa F F F F F F Na Na F F Na Pa F F F F F F Na Na F F Na Pa F F F F F F Na Na F F Na Pa F F F F F F Na Na F F Na Pa F F F F F F Na", "substrate_atoms": 48, "positions_from_the_learned_potential_A": [[7.85, 5.85, 6.51], [6.0, 5.85, 7.5], [6.6, 0.06, 8.59], [6.68, 2.54, 8.74], [4.47, 5.45, 8.91], [4.7, 3.3, 9.4], [5.57, 6.24, 10.76], [3.44, 2.27, 10.85], [7.76, 5.6, 10.81], [1.18, 3.1, 10.87], [4.4, 5.46, 12.55], [4.47, 3.18, 12.66], [0.05, 0.06, 12.69], [6.59, 2.34, 12.81], [5.61, 6.21, 14.48], [3.29, 2.46, 14.51], [7.9, 5.48, 14.57], [7.7, 3.2, 14.61], [6.59, 0.07, 16.48], [6.79, 2.35, 16.52], [4.4, 5.59, 16.58], [4.5, 3.09, 16.61], [7.7, 5.46, 18.28], [1.17, 3.18, 18.4], [3.36, 0.06, 18.43], [3.28, 2.34, 18.54], [2.31, 6.21, 20.21], [6.59, 2.46, 20.24], [4.6, 5.48, 20.31], [4.4, 3.2, 20.34], [3.28, 0.07, 22.21], [3.48, 2.35, 22.25], [7.7, 5.59, 22.31], [1.2, 3.09, 22.35], [4.4, 5.46, 24.02], [4.47, 3.18, 24.13], [0.05, 0.06, 24.16], [6.57, 2.33, 24.26], [5.61, 6.22, 25.93], [3.27, 2.46, 25.95], [7.88, 5.43, 26.02], [7.67, 3.13, 26.09], [0.23, 0.3, 27.51], [6.73, 2.44, 28.05], [4.42, 5.61, 27.98], [4.42, 3.11, 28.09], [1.25, 3.33, 29.7], [3.25, 2.56, 30.01], [5.23, 5.8, 49.28], [0.9, 0.11, 49.49], [7.34, 5.22, 49.48], [4.14, 2.68, 47.48], [8.54, 5.8, 47.75], [1.95, 3.61, 47.75], [6.31, 1.73, 47.77], [4.14, 0.45, 47.65], [4.11, 4.91, 47.65], [7.45, 5.1, 45.94], [0.8, 0.26, 45.94], [7.43, 2.67, 45.82], [5.24, 5.8, 45.79], [5.25, 3.33, 45.63], [3.01, 2.04, 45.64], [8.54, 5.8, 43.84], [4.12, 2.68, 43.84], [3.95, 0.48, 43.83], [4.28, 4.89, 43.83], [2.04, 3.59, 43.85], [6.18, 1.76, 43.84], [2.98, 2.05, 42.06], [5.27, 3.33, 42.07], [5.23, 5.81, 41.93], [7.42, 2.68, 42.0], [0.84, 0.21, 41.86], [7.41, 5.17, 41.87], [4.13, 2.68, 40.1], [8.54, 5.81, 40.1], [1.76, 3.61, 40.09], [6.47, 1.76, 40.09], [4.24, 0.47, 40.1], [3.99, 4.88, 40.1], [7.4, 5.18, 38.32], [0.85, 0.2, 38.33], [7.43, 2.68, 38.18], [5.23, 5.8, 38.26], [5.26, 3.33, 38.12], [2.99, 2.04, 38.13], [8.54, 5.79, 36.31], [4.13, 2.67, 36.33], [4.05, 0.46, 36.38], [4.15, 4.88, 36.34], [2.03, 3.45, 36.23], [6.21, 1.86, 36.27], [3.12, 1.91, 34.49], [5.22, 3.43, 34.53], [5.21, 5.82, 34.44], [7.45, 2.65, 34.39], [0.76, 0.26, 34.27], [7.41, 5.18, 34.29], [4.24, 2.76, 32.64], [8.51, 5.79, 32.47], [2.0, 3.62, 32.63], [6.42, 1.72, 32.37], [4.23, 0.43, 32.42], [4.08, 5.1, 32.45], [7.1, 4.8, 30.77], [2.77, 6.19, 30.52], [5.15, 6.03, 30.75]], "relaxed_positions_A": [[7.85, 5.85, 6.51], [6.0, 5.85, 7.5], [6.6, 0.06, 8.59], [6.68, 2.54, 8.74], [4.47, 5.45, 8.91], [4.7, 3.3, 9.4], [5.57, 6.24, 10.76], [3.44, 2.27, 10.85], [7.76, 5.6, 10.81], [1.18, 3.1, 10.87], [4.4, 5.46, 12.55], [4.47, 3.18, 12.66], [0.05, 0.06, 12.69], [6.59, 2.34, 12.81], [5.61, 6.21, 14.48], [3.29, 2.46, 14.51], [7.9, 5.48, 14.57], [7.7, 3.2, 14.61], [6.59, 0.07, 16.48], [6.79, 2.35, 16.52], [4.4, 5.59, 16.58], [4.5, 3.09, 16.61], [7.7, 5.46, 18.28], [1.17, 3.18, 18.4], [3.36, 0.06, 18.43], [3.28, 2.34, 18.54], [2.31, 6.21, 20.21], [6.59, 2.46, 20.24], [4.6, 5.48, 20.31], [4.4, 3.2, 20.34], [3.28, 0.07, 22.21], [3.48, 2.35, 22.25], [7.7, 5.59, 22.31], [1.2, 3.09, 22.35], [4.4, 5.46, 24.02], [4.47, 3.18, 24.13], [0.05, 0.06, 24.16], [6.58, 2.34, 24.28], [5.62, 6.21, 25.93], [3.27, 2.46, 25.94], [7.89, 5.44, 26.03], [7.69, 3.14, 26.1], [0.24, 0.32, 27.51], [6.76, 2.45, 28.07], [4.42, 5.6, 28.0], [4.43, 3.1, 28.06], [1.31, 3.32, 29.68], [3.31, 2.54, 30.04], [5.23, 5.81, 49.3], [0.89, 0.11, 49.52], [7.34, 5.22, 49.5], [4.13, 2.68, 47.5], [8.54, 5.8, 47.77], [1.95, 3.61, 47.78], [6.31, 1.74, 47.79], [4.14, 0.45, 47.67], [4.1, 4.91, 47.67], [7.45, 5.1, 45.97], [0.8, 0.26, 45.97], [7.43, 2.67, 45.85], [5.23, 5.8, 45.81], [5.24, 3.33, 45.66], [3.01, 2.04, 45.66], [8.54, 5.81, 43.86], [4.12, 2.68, 43.86], [3.95, 0.48, 43.86], [4.28, 4.89, 43.86], [2.04, 3.59, 43.87], [6.18, 1.76, 43.87], [2.98, 2.06, 42.09], [5.26, 3.33, 42.1], [5.23, 5.81, 41.95], [7.42, 2.68, 42.03], [0.84, 0.21, 41.88], [7.41, 5.17, 41.9], [4.12, 2.68, 40.12], [8.53, 5.81, 40.12], [1.75, 3.61, 40.12], [6.47, 1.76, 40.12], [4.23, 0.47, 40.13], [3.99, 4.88, 40.12], [7.4, 5.18, 38.35], [0.84, 0.2, 38.35], [7.42, 2.68, 38.21], [5.23, 5.8, 38.28], [5.26, 3.33, 38.14], [2.99, 2.04, 38.15], [8.52, 5.8, 36.31], [4.12, 2.68, 36.37], [4.05, 0.49, 36.41], [4.15, 4.87, 36.39], [2.04, 3.45, 36.29], [6.19, 1.87, 36.31], [3.11, 1.93, 34.56], [5.19, 3.43, 34.58], [5.21, 5.82, 34.45], [7.43, 2.65, 34.41], [0.74, 0.24, 34.31], [7.42, 5.15, 34.3], [4.21, 2.74, 32.68], [8.51, 5.79, 32.49], [1.99, 3.63, 32.66], [6.36, 1.71, 32.49], [4.22, 0.39, 32.47], [4.06, 5.09, 32.5], [7.22, 4.85, 30.8], [2.83, 6.3, 30.64], [5.16, 5.98, 30.77]], "largest_force_eV_per_A": 0.05}, "notes_on_the_results": {"warnings": ["Cu₂SnS₃'s bare levels, and so the dipole, are those of its partly filled plane, and may be far from a real surface's. So may the line-up, where the crystals hardly bond.", "r²SCAN all but closes Cu₂SnS₃'s gap, so its edges are less sure.", "The slab of Na₃PaF₈ carries a field, by which its levels are put 0.15 eV lower at the interface than in its middle. The values are less sure for that.", "Na₃PaF₈'s bare levels, and so the dipole, are those of its partly filled plane, and may be far from a real surface's. So may the line-up, where the crystals hardly bond."]}, "run_times": ["structure search with the learned potential PET-MAD and D3 (108 atoms): 370 s on 16 vCPUs (AMD EPYC).", "r²SCAN+rVV10 potentials and edges of a bulk crystal in our DFT code (12 atoms): 27 s on 16 vCPUs (Intel Xeon).", "HSE06 band edges of a bulk crystal in our DFT code (12 atoms): 27 s on 16 vCPUs (AMD EPYC).", "r²SCAN+rVV10 potentials and edges of a bulk crystal in our DFT code (12 atoms): 8 s on 16 vCPUs (Intel Xeon).", "HSE06 band edges of a bulk crystal in our DFT code (12 atoms): 41 s on 16 vCPUs (AMD EPYC).", "r²SCAN+rVV10 relaxation of a slab in our DFT code, 5 runs (60 to 108 atoms): 818 to 8,151 s each on 16 vCPUs (Intel Xeon).", "r²SCAN+rVV10 single point of a slab in our DFT code, 3 runs (60 to 108 atoms): 80 to 2,336 s each on 16 vCPUs (Intel Xeon).", "r²SCAN+rVV10 relaxation of a slab in our DFT code, 2 runs (48 atoms): 57 to 93 s each on 16 vCPUs (AMD EPYC, Intel Xeon).", "r²SCAN+rVV10 single point of a slab in our DFT code, 2 runs (48 atoms): 41 to 83 s each on 16 vCPUs (AMD EPYC, Intel Xeon)."]}